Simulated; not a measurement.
{"reaction": "SnCl2 + Si(CH3)3(N(CH3)2) → Sn(N(CH3)2)Cl + SiCl(CH3)3", "what": "Exchange of ligands in the gas: Cl on Sn changes places with N(CH3)2 on the Si of Si(CH3)3(N(CH3)2).", "about": "One reaction of two uncharged molecules in the gas. The first is a precursor for atomic layer or chemical vapour deposition, a fragment of one or the product of its earlier exchanges, and the other a co-reactant, etchant, by-product or radical that it may meet. Such reactions run where doses overlap, and are only analogues of those on a surface. The reaction was listed by rule, so the same pair may react faster in another way, and its molecules may never have been made. Each is taken as a monomer, though some, such as BH3 and many of Al's, dimerise. Formulas show which atoms are joined, and no multiple bonds.", "method": {"program": "PySCF 2.15.1, in Gaussian basis sets with density fitting. Elements beyond Kr have scalar-relativistic core potentials, and lighter ones no relativity.", "search": "The learned potential OrbMol-v2 searched each molecule's shapes, conformers and spins. It sought the path from random guesses with the bonds half made, and by drawing the free molecules together, and followed each saddle down on both sides. Isomers of one complex are taken to interconvert freely.", "structures": "The lowest few forms of each molecule and the lowest path's saddles were relaxed in ωB97X-D3(BJ), in def2-TZVP with def2-SVP on C and H. So were that path's intermediates, and the reactants' complex and the deepest one where the potential binds them by over 34 kJ/mol, in one whole spin. That functional also gave the harmonic vibrations (by finite differences), the dipoles, the Mayer bond orders and the Hirshfeld charges, whose free atoms are spherical, spin-restricted Hartree–Fock ones.", "energies": "Single points on those structures in def2-TZVPD, with no counterpoise correction. ωB97M-V is the main method, and each molecule has the spin that is lowest in it. Open shells are unrestricted, and so is a singlet saddle, pair's complex or molecule with a partly filled d shell, where ωB97X-D3(BJ) finds that lower. Those states were tested for stability only in that functional, from which the others start. The d⁰ molecules of Cr, Ru and Os were tested too, unless a doubt says otherwise, but are taken as open shells only where all four functionals prefer that by 8 kJ/mol or more, since exact exchange favours it. Other singlet molecules are restricted and untested. r²SCAN has no exact exchange, and usually puts barriers too low. Spin–orbit coupling is left out, but for the levels of free O, OH and halogen atoms, which are from separate first-order PBE0 runs in our DFT code.", "CCSD(T)": "On restricted Hartree–Fock orbitals with a frozen core, in def2-TZVPP, plus MP2's change on going to def2-QZVPP. It isn't extrapolated to a complete basis. Transition metals' outer s and p shells, and the d shells of Ga to Br and In to I, are correlated in these valence bases with no counterpoise correction, which overbinds their saddles and complexes (by up to 26 kJ/mol, or 39%, in a few tests in MP2).", "thermal_terms": "Ideal gases at 1 bar, of rigid rotors with unscaled harmonic vibrations, each in one conformer. The entropy of modes under about 100 cm⁻¹ is damped by Grimme's formula. All the methods share these terms.", "rates": "Transition-state theory from the free reactants over each saddle, with Eckart's tunnelling. That is in series with their meeting, as hard spheres 5 Å across, and with the products' parting, by detailed balance with such a meeting (or for a single product, with its falling apart at kT/h). They're forward rates, in the limit of high pressure, with any complex in a steady state. An error of 10 kJ/mol changes one eightfold at 300 °C. The shared entropies' error can be tenfold too, and isn't in the spread."}, "known_errors": ["Against measurements on small molecules, ωB97M-V missed three of our five marks. Its reaction enthalpies are off by 7 kJ/mol on average (8%) in 27 cases with no transition metal, which passed, and by 20 (24%) in 14 with one, which missed. Its 16 rates of abstraction are off threefold on average, which passed. Its 12 other rates are off twentyfold, and their changes between like cases by 106%, which missed. The worst are its only two of transition metals: Ti(NMe2)4 with NH3 is ten million times too slow, for no known reason, and Fe(CO)4 with H2, which changes spin, 20,000 times too fast. Its 20 activation energies are off by 7 kJ/mol (42%), which missed. In that order CCSD(T), which lacks that Ti case, is off by 6%, 16%, elevenfold, eightfold and 21%. Four more cases have no calculated rate. Nearly all the rates are of silanes and germanes, and none is of Mo, W, Ru, Rh or Ir, nor of an exchange between centres, a silylation, an addition to an oxo or a transfer of O.", "In 47 random cases with a rate, most of them small, a separate search from other random starts gave one over ten times higher in 1 (2%), by 300,000 times, and over ten times lower in 2.", "DFT refines only the potential's lowest saddle for a stage, unless that fails. "], "molecules": {"SnCl2": {"spin": "singlet", "reacting_bonds": ["Sn–Cl 2.35 Å, order 1.01"], "charges_e": ["Sn +0.49"], "dipole_D": 3.31, "symmetry_number": 2}, "Si(CH3)3(N(CH3)2)": {"spin": "singlet", "reacting_bonds": ["Si–N 1.74 Å, order 1.07"], "charges_e": ["Si +0.41"], "dipole_D": 0.31, "symmetry_number": 1}, "Sn(N(CH3)2)Cl": {"spin": "singlet", "reacting_bonds": ["Sn–N 2.01 Å, order 1.04"], "charges_e": ["Sn +0.40"], "dipole_D": 3.22, "symmetry_number": 1}, "SiCl(CH3)3": {"spin": "singlet", "reacting_bonds": ["Si–Cl 2.08 Å, order 1.09"], "charges_e": ["Si +0.39"], "dipole_D": 2.32, "symmetry_number": 3}}, "reaction_enthalpy_at_298_K_kJ_mol": {"ωB97M-V": 17.5, "PW6B95-D3(BJ)": 16.5, "PBE0-D3(BJ)": 13.9, "r²SCAN-D4": 9.9, "CCSD(T)": 8.0, "range": "9.5 kJ/mol, 72% of their mean size", "signs": "agree"}, "of_which_zero_point_kJ_mol": 0.6, "reaction_entropy_at_298_K_J_mol_K": -9.5, "ωB97M-V_reaction_free_energy_at_1_bar_kJ_mol": {"100 °C": 20.7, "200 °C": 21.2, "300 °C": 21.6, "400 °C": 21.9}, "paths": [{"whole_spin": "singlet", "tries": 128, "path": "The lowest found. A lower one may exist.", "stages": [{"saddle_between": "the reactants' complex and the products' complex, by descents on the potential, whose saddle is like this one", "imaginary_mode_cm-1": "138i", "enthalpy_over_the_free_reactants_at_298_K_kJ_mol": {"ωB97M-V": 48.6, "PW6B95-D3(BJ)": 49.5, "PBE0-D3(BJ)": 49.2, "r²SCAN-D4": 48.0, "range": "1.5 kJ/mol, 3% of their mean size", "signs": "agree"}, "of_which_zero_point_kJ_mol": 8.0, "entropy_at_298_K_J_mol_K": -214.5, "parting": ["Sn–Cl 2.62 Å, order 0.45", "Si–N 2.44 Å, order 0.29"], "forming": ["Sn–N 2.16 Å, order 0.61", "Si–Cl 2.25 Å, order 0.71"], "charge_on_the_first_reactants_atoms_e": 0.01, "structure_Å": "Sn 0.00 0.00 0.00; Cl 1.79 -1.55 0.33; Cl -1.65 -1.69 -1.13; C -0.68 1.25 -2.54; H -1.71 0.94 -2.34; H -0.59 1.48 -3.61; H -0.49 2.20 -1.99; N 0.26 0.19 -2.13; C 1.62 0.58 -2.54; H 1.85 1.63 -2.26; H 2.36 -0.07 -2.06; H 1.74 0.50 -3.63; Si -0.50 -1.94 -3.04; C 1.20 -2.66 -2.83; H 1.37 -3.30 -3.72; H 2.03 -1.95 -2.75; H 1.22 -3.31 -1.94; C -1.53 -3.49 -3.40; H -1.18 -3.95 -4.33; H -1.45 -4.23 -2.59; H -2.60 -3.25 -3.53; C -0.84 -0.95 -4.59; H -0.08 -0.20 -4.83; H -0.89 -1.67 -5.42; H -1.82 -0.45 -4.55"}], "lowest_complexes_found": [{"what": "the reactants' complex", "enthalpy_over_the_free_reactants_at_298_K_kJ_mol": {"ωB97M-V": -98.7, "PW6B95-D3(BJ)": -94.2, "PBE0-D3(BJ)": -96.7, "r²SCAN-D4": -96.2, "range": "4.5 kJ/mol, 5% of their mean size", "signs": "agree"}, "entropy_at_298_K_J_mol_K": -195.0, "parting": ["Sn–Cl 2.40 Å, order 0.84", "Si–N 1.81 Å, order 0.83"], "forming": ["Sn–N 2.39 Å, order 0.35", "Si–Cl 3.89 Å, order 0.02"], "charge_on_the_first_reactants_atoms_e": -0.25}]}], "rates": {"°C": [100, 200, 300, 400], "log10_rate_constant_cm3_per_molecule_and_s": {"ωB97M-V": [-24.4, -22.8, -21.7, -20.9], "PW6B95-D3(BJ)": [-24.6, -22.9, -21.8, -21.0], "PBE0-D3(BJ)": [-24.5, -22.9, -21.8, -20.9], "r²SCAN-D4": [-24.3, -22.7, -21.6, -20.8], "range": [0.3, 0.2, 0.2, 0.2]}, "ωB97M-V_log10_chance_per_collision": [-14.8, -13.3, -12.2, -11.4], "ωB97M-V_limited_at_300_°C_by": "a saddle", "ωB97M-V_tunnelling_factor_at_the_highest_saddle": [1.0, 1.0, 1.0, 1.0]}, "run_times": ["search over shapes, conformers and spins, with the learned potential OrbMol-v2, 4 runs (3 to 22 atoms): 10 to 74 s each on 4 vCPUs (AMD EPYC).", "ωB97X-D3(BJ) relaxations and vibrations, and single points in four functionals, in PySCF (3 atoms): 57 s on 4 vCPUs (AMD EPYC).", "ωB97X-D3(BJ) relaxations and vibrations, and single points in four functionals, in PySCF, 3 runs (11 to 22 atoms): 248 to 660 s each on 8 vCPUs (AMD EPYC, Intel Xeon).", "search for a reaction's path, with the learned potential OrbMol-v2, 2 runs (25 atoms): 851 to 1,055 s each on 16 vCPUs (AMD EPYC).", "ωB97X-D3(BJ) saddle search and vibrations, and single points in four functionals, in PySCF (25 atoms): 1,765 s on 16 vCPUs (AMD EPYC).", "ωB97X-D3(BJ) relaxation of a complex, its vibrations, and single points in four functionals, in PySCF (25 atoms): 2,016 s on 16 vCPUs (AMD EPYC).", "CCSD(T) in a triple-zeta basis, and MP2 in that and a quadruple-zeta one, in PySCF (3 atoms): 56 s on 4 vCPUs (AMD EPYC).", "CCSD(T) in a triple-zeta basis, and MP2 in that and a quadruple-zeta one, in PySCF (22 atoms): 2,165 s on 32 vCPUs (AMD EPYC).", "CCSD(T) in a triple-zeta basis, and MP2 in that and a quadruple-zeta one, in PySCF, 2 runs (11 to 14 atoms): 504 to 771 s each on 16 vCPUs (AMD EPYC)."]}